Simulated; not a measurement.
{"film": "amorphous Ga–Zn oxide (Ga:Zn = 1:5)", "defect": "one added F", "series": "Added F atoms in amorphous Ga–Zn oxide (Ga:Zn = 1:5), from site to site", "method": "Plane-wave PAW DFT in our DFT code, at the one k-point (¼, ¼, ¼) and at the film's own fixed lattice. r²SCAN found the structures, with the middle of a smooth cutoff at 330 eV in the searches and then at 540 eV. HSE06, DD-PBE0 and HISS are single points at those structures, at 510 eV. DD-PBE0 has 1/ε∞ = 0.288 of exact exchange, by the film's calculated ε∞, and HISS is a double range-separated hybrid. An even number of electrons was relaxed without spin, and then tested for a lower magnetic state in r²SCAN, but not in the hybrids. \"HSE06, relaxed\" is no single point, but has each structure converged again in HSE06. At each charge DFT relaxed starting structures about the site. Where a first round of those gave a form of the wanted sort, with an even number of electrons, a learned potential proposed more. The lowest form of that sort was taken, which needn't be the lowest in the cell. Where hops were searched, it then settled, step by step, into any lower minimum that it reaches with its charge kept, either over less than 0.2 eV or, if that minimum is no hop away, by a way no higher than its lowest hop. The film wasn't annealed about it. Only the ion F⁻ was searched, between the film's atoms or in the place of an O that it pushes out. The first starts lay within about 3.5 Å of the chosen O, and were followed wherever they relaxed to. A hop moves the defect by over 1.5 Å, or changes which anions are bonded to each other. It keeps its charge all the way, and in r²SCAN has a barrier back of at least 0.15 eV. Ways on which the charge leaves for a band weren't aimed at, and don't count. A move of under 2.5 Å counts only if the ion both loses a metal and gains one. Changing places with an O was hardly searched. A hop may only cross the void that it's in, and leaving that can take several times as much, so the lowest doesn't show how mobile it is. A hop's barrier is r²SCAN's highest saddle over the start, with no zero-point energy or correction for images. Where it has several, those within 0.1 eV of that one were tested too, and some lower ones, as where its prefactor is large. Its rate adds the waiting time over any of them that lengthens the wait by a quarter or more in some method. An untested one may still be the slowest. A rate is along that one way, and counts no time in any minimum but the start. A hop's end may fall further. A single hop may be undone, so these aren't the activation energies of diffusion. Climbing-image nudged elastic bands (NEBs) ran towards the likeliest neighbouring minima. A saddle was sought at each hump, and any that converged was relaxed down both sides, until saddles, or NEBs with no hump, joined the two ends, or a few rounds had run. The lowest hops found are given, with each sort of end in turn. Rates are from harmonic transition-state theory with quantum modes and no thermal expansion, times Skodje and Truhlar's tunnelling factor for a parabolic barrier. A prefactor is one saddle's rate divided by exp(−barrier/kT), so it includes the zero-point energy, which the barrier leaves out. Every method's rate has r²SCAN's prefactor, in which any other mode within 15 cm⁻¹ of zero counts as 15. The modes are the whole cell's, at the lower cutoff. Structures and charges are r²SCAN's. A way that was still unjoined after a few rounds of NEBs was dropped, unless those put it under every joined hop, in which case more were run. In, Ga and Zn count as bonded to O, F or N within 2.65, 2.35 and 2.5 Å, and to Cl within 0.35 more. Two anions are bonded within 2.1 Å, or 2.3 with Cl. A metal's count of O leaves out an added O₂. Its bond to O is broken or made if it passes that length by 0.15 Å on both sides.", "film's_making": "The film is modelled by 7 cubic, periodic and stoichiometric cells of 150 atoms, with no surface and no hydrogen of their own. A learned potential cooled each from a melt, at 30 K/ps from 1,900 to 700 K, at no pressure. Most compositions were cooled more slowly, but those like this one then tend to crystallise. 1 more of this film's cells was dropped for beginning to crystallise. r²SCAN relaxed the cells to zero pressure, though a cube keeps a shear stress of about 1 GPa, and aged them: it put a vacancy (neutral, and +2) or a proton at each O, or a hydride beside each metal atom, relaxed, undid that and relaxed again, and kept any form that was over 0.04 eV lower with no O–O or metal–metal bond. A wider search can still find lower ones. A sputtered or ALD film isn't made so, and its structure may differ.", "known_errors": "At 14 sites of seven such defects in two compositions, r²SCAN's search was repeated with about twice the starts and paths. Two, of F and Cl in an O's place, found lower starts and hadn't ended. Of the others' 14 lowest barriers, eight stayed within 0.05 eV, and six fell, by 3 to 23%, so a lower hop is often missed. Converged again in cells four times as large, in r²SCAN at the lower cutoff, 13 barriers moved by 0.06 eV (root mean square; 4% of their mean), and one of them by about 20%. Another, which moves 26 atoms, didn't converge there. At the same structures, 94 r²SCAN barriers, none of them O₂'s, differed in VASP by 0.05 eV (root mean square; 4% of their mean), and the oxide ion's by 9%. Against the RPA at the same structures, 131 barriers of F, Cl, N₂ and the oxide ion differed by 8% in r²SCAN, 4% in HSE06, 5% in DD-PBE0 and 14% in HISS (root mean squares, over their mean of 1.3 eV). These defects' prefactors weren't tested, and nor was the harmonic approximation.", "lab_check": "We know of no measured barrier or rate that is surely this defect's, so these values are unchecked.", "cell": {"atoms": "Ga12 Zn60 O78", "side_Å": 12.29, "film's_density_g/cm³": 5.27}, "site": "cell 7, site 131, an O that was chosen at random, apart from its cell's others", "charges": [{"charge": "−1", "start": {"it_is": "a fluoride ion", "its_anions": [{"atom": "F", "its_metals_(and_how_many_O_each_has)": "Zn at 2.02 Å (3 O), Zn at 2.04 Å (3 O), Zn at 2.37 Å (4 O)", "Bader_charge_e": -0.8}]}, "search": "21 relaxations at neighbouring places, 25 NEBs and 26 saddles, some of which may be the same", "hops": [{"hop": "F moves to another place", "its_move_Å": 3.7, "its_metals": {"kept": "Zn", "lost": "Zn2", "gained": "GaZn"}, "saddles_on_the_way": 2, "film's_change": {"furthest_move": "F by 3.70 Å", "move_over_0.5_Å": "1 F and 1 Zn"}, "saddle": {"its_unstable_mode_moves_most": "F", "its_anions": [{"atom": "F", "its_metals_(and_how_many_O_each_has)": "Zn at 1.93 Å (3 O), Zn at 2.02 Å (3 O)", "Bader_charge_e": -0.8}], "atoms_within_3.5_Å_of_the_moving_F_xyz": "F 0.00 0.00 0.00; Zn 0.74 -0.55 1.69; Zn -1.59 1.11 -0.55; O 1.30 -0.51 -2.15; Zn 0.39 -2.17 -1.60; O -2.72 -0.37 -0.13; O -1.62 1.85 1.28; O 2.50 -0.81 1.12; Zn 2.64 -1.07 -0.76; Zn -2.39 -0.36 1.73; O -0.86 -1.35 2.56; Zn 0.10 0.68 -3.04; O -1.54 1.51 -2.42; O 0.67 0.94 3.07; Ga -0.34 2.39 2.47", "imaginary_wavenumber_cm⁻¹": 84}, "end": {"it_is": "a fluoride ion", "its_anions": [{"atom": "F", "its_metals_(and_how_many_O_each_has)": "Ga at 1.99 Å (4 O), Zn at 2.03 Å (3 O), Zn at 2.35 Å (4 O)", "Bader_charge_e": -0.81}]}, "end_over_the_start_eV": {"r²SCAN": 0.15, "HSE06": 0.18, "DD-PBE0": 0.18, "HISS": 0.22, "HSE06, relaxed": 0.18}, "barrier_eV": {"r²SCAN": 0.35, "HSE06": 0.36, "DD-PBE0": 0.35, "HISS": 0.35, "HSE06, relaxed": 0.36}, "barrier's_range_across_methods": {"eV": 0.01, "percent_of_their_mean": 4}, "zero-point_change_eV": 0.02, "other_saddles_that_slow_it": [{"over_r²SCAN's_highest_eV": {"r²SCAN": -0.04, "HSE06": -0.04, "DD-PBE0": -0.04, "HISS": -0.02}, "imaginary_wavenumber_cm⁻¹": 55, "zero-point_change_eV": 0.01, "prefactor_THz": {"100 °C": 0.85, "250 °C": 0.89, "400 °C": 0.91}}], "rates": {"100 °C": {"prefactor_THz": 0.98, "log10_of_the_rate_per_second": {"r²SCAN": 7.1, "HSE06": 7.0, "DD-PBE0": 7.1, "HISS": 7.1, "HSE06, relaxed": 7.0}, "range_in_decades": 0.2}, "250 °C": {"prefactor_THz": 1.1, "log10_of_the_rate_per_second": {"r²SCAN": 8.5, "HSE06": 8.4, "DD-PBE0": 8.4, "HISS": 8.4, "HSE06, relaxed": 8.4}, "range_in_decades": 0.1}, "400 °C": {"prefactor_THz": 1.1, "log10_of_the_rate_per_second": {"r²SCAN": 9.2, "HSE06": 9.1, "DD-PBE0": 9.2, "HISS": 9.2, "HSE06, relaxed": 9.1}, "range_in_decades": 0.1}}, "notes": ["Its rates count the other saddle given too, while the barrier and the prefactor beside them are those of r²SCAN's highest alone. A height over it is from single points at both saddles, as the search left them, with spin tested only at a narrow gap. Relaxed HSE06 takes HSE06's."]}, {"hop": "F moves to another place", "its_move_Å": 2.68, "its_metals": {"kept": "Zn", "lost": "Zn2", "gained": "Zn2"}, "saddles_on_the_way": 2, "film's_change": {"furthest_move": "F by 2.68 Å", "move_over_0.5_Å": "1 F, 2 O and 3 Zn", "bonds_broken": "2 Zn–O", "bonds_made": "4 Zn–O"}, "saddle": {"its_unstable_mode_moves_most": "F", "its_anions": [{"atom": "F", "its_metals_(and_how_many_O_each_has)": "Zn at 1.98 Å (4 O), Zn at 2.24 Å (3 O), Zn at 2.35 Å (4 O)", "Bader_charge_e": -0.81}], "atoms_within_3.5_Å_of_the_moving_F_xyz": "F 0.00 0.00 0.00; Zn -0.83 -1.80 -0.09; Zn -0.06 2.11 -0.76; Zn 2.15 0.39 0.88; O 1.74 1.73 -0.46; O -1.40 -1.14 1.94; O -1.44 -1.27 -1.94; O 1.25 0.66 2.60; Zn 1.85 0.70 -2.25; Ga -0.17 -0.39 3.08; O 0.88 -2.87 -0.88; O 0.23 1.62 -2.75; Zn -1.15 0.32 -2.98; Zn -2.79 0.28 1.72; Zn 0.31 -2.04 -2.57; O 3.34 -0.92 0.18", "imaginary_wavenumber_cm⁻¹": 56}, "end": {"it_is": "a fluoride ion", "its_anions": [{"atom": "F", "its_metals_(and_how_many_O_each_has)": "Zn at 2.03 Å (3 O), Zn at 2.14 Å (4 O), Zn at 2.25 Å (4 O)", "Bader_charge_e": -0.81}]}, "end_over_the_start_eV": {"r²SCAN": 0.54, "HSE06": 0.68, "DD-PBE0": 0.76, "HISS": 0.98, "HSE06, relaxed": 0.68}, "barrier_eV": {"r²SCAN": 0.69, "HSE06": 0.81, "DD-PBE0": 0.87, "HISS": 1.05, "HSE06, relaxed": 0.8}, "barrier's_range_across_methods": {"eV": 0.36, "percent_of_their_mean": 42}, "zero-point_change_eV": -0.07, "other_saddles_that_slow_it": [{"over_r²SCAN's_highest_eV": {"r²SCAN": -0.25, "HSE06": -0.32, "DD-PBE0": -0.35, "HISS": -0.42}, "imaginary_wavenumber_cm⁻¹": 47, "zero-point_change_eV": -0.03, "prefactor_THz": {"100 °C": 10.0, "250 °C": 9.1, "400 °C": 8.7}}], "rates": {"100 °C": {"prefactor_THz": 280.0, "log10_of_the_rate_per_second": {"r²SCAN": 5.1, "HSE06": 3.6, "DD-PBE0": 2.6, "HISS": 0.3, "HSE06, relaxed": 3.6}, "range_in_decades": 4.8}, "250 °C": {"prefactor_THz": 220.0, "log10_of_the_rate_per_second": {"r²SCAN": 7.7, "HSE06": 6.6, "DD-PBE0": 5.9, "HISS": 4.3, "HSE06, relaxed": 6.6}, "range_in_decades": 3.4}, "400 °C": {"prefactor_THz": 200.0, "log10_of_the_rate_per_second": {"r²SCAN": 9.0, "HSE06": 8.2, "DD-PBE0": 7.7, "HISS": 6.5, "HSE06, relaxed": 8.2}, "range_in_decades": 2.6}}, "notes": ["Its rates count the other saddle given too, while the barrier and the prefactor beside them are those of r²SCAN's highest alone. A height over it is from single points at both saddles, as the search left them, with spin tested only at a narrow gap. Relaxed HSE06 takes HSE06's."]}], "barriers_of_the_other_hops_that_were_found,_in_r²SCAN_at_the_lower_cutoff_eV": [0.71, 1.24]}], "note_on_the_runs": "A run of rough relaxations has up to four, with the time of all and the steps of the longest.", "run_times": ["rough r²SCAN relaxations of a search, in our DFT code, 6 runs (151 atoms): 93 to 633 s each on 4 vCPUs (AMD EPYC 9755).", "rough r²SCAN bands, with their saddles and descents, in our DFT code, 25 runs (151 atoms): 177 to 2,909 s each on 4 vCPUs (AMD EPYC, AMD EPYC 9755, Intel Xeon).", "r²SCAN saddle search and single point, in our DFT code, 2 runs (151 atoms): 269 to 292 s each on 8 vCPUs (AMD EPYC 9755).", "single points in HSE06, DD-PBE0, HISS, with the search for lower states, in our DFT code, 4 runs (151 atoms): 557 to 1,499 s each on 16 vCPUs (AMD EPYC, Intel Xeon).", "HSE06 saddle search and single point, in our DFT code, 2 runs (151 atoms): 700 to 844 s each on 16 vCPUs (AMD EPYC).", "r²SCAN relaxation and single point, in our DFT code, 2 runs (151 atoms): 149 to 249 s each on 8 vCPUs (Intel Xeon).", "HSE06 relaxation and single point, in our DFT code, 2 runs (151 atoms): 342 to 388 s each on 16 vCPUs (AMD EPYC).", "the whole cell's rough r²SCAN force constants, by finite differences, in our DFT code, 3 runs (151 atoms): 11,273 to 19,569 s each on 4 vCPUs (AMD EPYC 9755, Intel Xeon).", "the whole cell's rough r²SCAN force constants, by finite differences, in our DFT code, 2 runs (151 atoms): 172 to 174 s each on one H100.", "single points in r²SCAN, HSE06, DD-PBE0, HISS, with the search for lower states, in our DFT code, 4 runs (151 atoms): 37 to 51 s each on one H100."]}